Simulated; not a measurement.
{"material": "P-4m2 CdZnTe₂(100) [zincblende (110)] on C2/c LuNbO₄(110)", "family": "junctions of semiconductors and insulators", "design": {"substrate": "LuNbO4", "film": "CdZnTe2", "fit": 1}, "method": "One abrupt interface between two stoichiometric slabs in vacuum, at 0 K, with the film strained to the substrate. Indices are on the axes of each space group's standard setting. Each crystal was relaxed beforehand in r²SCAN+rVV10 in VASP. The learned potential PET-MAD ranked its faces and endings, and with D3 chose the arrangement, and but for magnetic metals and some other magnets set the film's thinning and inner displacements and each slab's far face, which DFT holds as they are. r²SCAN+rVV10 in our DFT code (PAW, 480 eV, dipole correction) relaxed up to 6 Å on each side of the interface, and the same atoms of each slab alone, for up to three pairs of endings. The values are those of the pair with the highest work of separation less the cost of its two cuts, which is the potential's less what the bare slabs gain in DFT. Band edges are those of the unstrained bulk crystals in HSE06, plus any spin–orbit shift from r²SCAN in VASP, lined up by the atoms' potentials in each slab's middle, and followed to the interface along any field there.", "check_against_measurements": {"summary": "The valence offsets were compared with published measurements on 103 pairs, whatever face was measured, and the conduction offsets on 40, many of them derived from measured gaps. They were 0.91 and 0.93 eV off (root mean square). Half of the valence offsets were within 0.38 eV, but 19 missed by over 1 eV, and the worst by 3.9 eV. Sorted afterwards, those with a face that is said to be made neutral by a partly filled plane, or with a warning of a field, did no better than predicting no change, and those with a gap of over 6 eV were about 1.2 eV off. The work and the dipole are unchecked. About a fifth of the library was added after this comparison: most of its magnets, ordered alloys and semimetals, every crystal of over 24 atoms, and those with Pr, Nd or a noble gas.", "properties": {"valence offset": {"bar": "missed, with a mean error in a change of 0.92 eV, against a bar of 0.35 and 1.76 for predicting no change", "least_change_taken_as_resolved": "0.95 eV"}, "conduction offset": {"bar": "missed, with a mean error in a change of 0.70 eV, against a bar of 0.35 and 1.42 for predicting no change", "least_change_taken_as_resolved": "0.95 eV"}}}, "known_limit": "Where our DFT code holds a lanthanide's 4f shell in the core, it uses pslibrary's PAW files with an added f projector. That projector was set by agreement with VASP, so a repeat in VASP isn't wholly independent.", "warnings": ["Under this face, CdZnTe₂'s ordered cell has planes with unlike shares of Cd and Zn, where a random alloy's are alike. So its bare levels and the values belong to this ordering and ending, and needn't be the alloy's.", "The 4f electrons of Lu are held in the core, as for a trivalent atom, by pslibrary's PAW files with an added f projector that was set by agreement with VASP.", "CdZnTe₂ is a small ordered cell, which stands for a crystal whose mixed atoms are usually disordered. Its gap and band edges may differ from a random one's by a few tenths of an eV.", "Nothing tests how far the two crystals would react in time, or whether this interface could be grown. Other faces, endings or oxygen contents can give very different values."], "substrate": {"formula": "LuNbO4", "space_group": "C2/c", "lattice_lengths_A": [6.954, 10.71, 5.019], "face": "(110)", "cells_in_the_ending": 1, "outer_planes_before_relaxing": "LuO, O₂ at 0.6 Å, Nb at 1.3 Å, O at 1.6 Å", "on_the_relaxed_bare_face": "each element's outermost atom lies at a depth of 0.0 Å for O, 0.5 Å for Lu and 1.3 Å for Nb", "hse06_gap_eV": 5.2, "r2scan_rvv10_gap_without_spin_orbit_coupling_eV": 4.1, "spin_orbit_coupling_included": true, "bare_ionisation_energy_eV": 6.51, "bare_electron_affinity_eV": 1.31}, "film": {"formula": "CdZnTe2", "space_group": "P-4m2", "lattice_lengths_A": [4.431, 4.431, 6.381], "face": "(100)", "cells_in_the_ending": 1, "outer_planes_before_relaxing": "CdTe, ZnTe at 2.2 Å", "on_the_relaxed_bare_face": "each element's outermost atom lies at a depth of 0.0 Å for Te, 0.7 Å for Cd and 2.2 Å for Zn", "note": "The lattice lengths are the unstrained crystal's, and the bare levels the strained film's.", "hse06_gap_eV": 1.53, "r2scan_rvv10_gap_without_spin_orbit_coupling_eV": 1.36, "spin_orbit_coupling_included": true, "bare_ionisation_energy_eV": 5.33, "bare_electron_affinity_eV": 3.8}, "fit": "3 cells of CdZnTe₂(100) on 3 of LuNbO₄(110), with [001] along [1-12], in 89.5 Å² and 204 atoms; the film is strained by +4.0% and +1.4% in the plane and −1.8% along its normal", "values": {"valence_offset_eV": 2.25, "conduction_offset_eV": -1.43, "work_of_separation_J_per_m2": 0.46, "shortest_distance_across_A": 2.31, "interface_dipole_eV": 1.06, "alignment": "straddling (type I), with the lower conduction edge in CdZnTe₂ and the higher valence edge in CdZnTe₂"}, "standard_errors": {"work_of_separation_J_per_m2": 0.01, "valence_offset_eV": 0.02, "conduction_offset_eV": 0.02, "interface_dipole_eV": 0.04, "shortest_distance_across_A": 0.15}, "definitions": {"valence_offset_eV": "The film's valence edge less the substrate's.", "conduction_offset_eV": "The film's conduction edge less the substrate's.", "work_of_separation_J_per_m2": "The energy to part the interface into two relaxed slabs, with the film still strained.", "shortest_distance_across_A": "The shortest distance between an atom of the substrate and one of the film.", "interface_dipole_eV": "How far joining raises the film's levels against the substrate's, from where a common vacuum level puts them.", "standard_errors": "Rough allowances for tied endings, a field in a slab, charge in r²SCAN's bands or a semimetal's gap on the k-mesh. They aren't statistical, and leave out the method's own error."}, "search": ["the learned potential PET-MAD, with D3's dispersion, relaxed 32 placings of 2 pairs of endings, and has a work of separation of 0.50 J/m² for this one", "LuNbO₄ ends, before relaxing and in one cell of its face, in LuO, O₂ at 0.6 Å, Nb at 1.3 Å, O at 1.6 Å", "CdZnTe₂ ends, before relaxing and in one cell of its face, in CdTe, ZnTe at 2.2 Å", "CdZnTe₂'s indices are on its ordered cell's axes, and its (100) is the (110) face of its parent zincblende"], "other_endings": ["in the same DFT with CdZnTe₂ ending in ZnTe, CdTe at 2.2 Å, which ranks 0.01 J/m² behind: valence offset +2.20 eV, conduction offset −1.48 eV, dipole +1.14 eV and work of separation 0.45 J/m², with a bare ionisation energy of 5.45 eV for CdZnTe₂ and Zn–O nearest across (its joined cell's furthest atom, of Zn, moved 0.87 Å)", "another pair of endings ties with the first, in this ranking or in the potential's alone, so its values could have come first"], "bonding": "shortest distance across 2.31 Å (Cd–O, the film's atom first); contacts within 1.17 times their covalent radii and 0.7 Å of both atoms' shortest: Cd–O 2.2 per nm² at 2.31–2.34 Å, Te–Lu 3.4 per nm² at 3.02–3.69 Å, Cd–Lu 1.1 per nm² at 3.71 Å", "structure": {"cell_A": [[2.682, 5.942, 0.0], [-12.374, 5.942, 0.0], [0.0, 0.0, 53.76]], "symbols": "O Lu O O Nb O O Nb O O Lu O O Lu O O Nb O O Nb O O Lu O O Lu O O Nb O O Nb O O Lu O O Lu O O Nb O O Nb O O Lu O O Lu O O Nb O O Nb O O Lu O O Lu O O Nb O O Nb O O Lu O O Lu O O Nb O O Nb O O Lu O O Lu O O Nb O O Nb O O Lu O O Lu O O Nb O O Nb O O Lu O O Lu O O Nb O O Nb O O Lu O O Lu O O Nb O O Nb O O Lu O O Lu O O Nb O O Nb O O Lu O Zn Te Cd Te Zn Te Cd Te Zn Te Cd Te Zn Te Cd Te Zn Te Cd Te Zn Te Cd Te Zn Te Cd Te Zn Te Cd Te Zn Te Cd Te Zn Te Cd Te Zn Te Cd Te Zn Te Cd Te Zn Te Cd Te Zn Te Cd Te Zn Te Cd Te", "substrate_atoms": 144, "positions_from_the_learned_potential_A": [[-3.5, 5.85, 6.96], [-7.23, 10.16, 7.49], [-6.37, 8.13, 7.58], [-3.79, 8.66, 7.9], [-7.58, 6.8, 8.23], [-11.25, 5.49, 8.58], [-8.86, 4.27, 9.25], [-4.97, 8.75, 9.38], [-3.69, 6.93, 9.82], [-6.16, 7.55, 10.27], [-10.26, 5.48, 10.67], [-6.51, 3.54, 10.65], [-6.47, 9.85, 11.86], [-7.72, 7.94, 11.85], [-11.79, 5.83, 12.28], [-4.26, 6.45, 12.58], [-7.92, 4.52, 13.08], [-4.02, 9.09, 13.38], [-6.62, 8.02, 13.8], [-5.41, 6.64, 14.1], [-9.06, 4.71, 14.61], [-8.89, 11.27, 14.9], [-7.92, 9.17, 15.32], [-4.2, 7.26, 15.36], [-6.79, 7.61, 16.46], [-8.09, 5.7, 16.51], [-7.12, 3.6, 16.92], [-6.94, 10.16, 17.22], [-5.58, 8.23, 17.72], [-4.37, 6.86, 18.02], [-11.98, 5.78, 18.44], [-8.09, 10.35, 18.74], [-6.73, 8.42, 19.25], [-4.22, 9.04, 19.55], [-3.25, 6.93, 19.97], [-9.58, 5.05, 20.01], [-7.14, 5.39, 21.12], [-5.76, 9.41, 21.16], [-4.78, 7.33, 21.57], [-7.27, 7.95, 21.99], [-5.99, 6.09, 22.39], [-9.8, 4.71, 22.65], [-4.77, 9.38, 23.18], [-3.46, 8.02, 23.49], [-7.2, 6.2, 23.83], [-4.63, 6.69, 24.22], [-8.66, 4.67, 24.44], [-7.42, 8.97, 24.85], [-8.52, 5.85, 6.96], [0.13, 4.22, 7.49], [0.98, 2.19, 7.58], [-8.81, 8.66, 7.9], [-0.23, 0.86, 8.23], [-1.22, 5.49, 8.58], [1.18, 4.27, 9.25], [-9.99, 8.75, 9.38], [-8.71, 6.93, 9.82], [-11.18, 7.55, 10.27], [-0.22, 5.48, 10.67], [-8.85, 9.49, 10.65], [0.88, 3.91, 11.86], [-0.37, 1.99, 11.85], [-1.75, 5.83, 12.28], [-9.28, 6.45, 12.58], [-10.25, 10.46, 13.08], [-9.04, 9.09, 13.38], [0.74, 2.07, 13.8], [-10.43, 6.64, 14.1], [0.97, 4.71, 14.61], [-1.54, 5.33, 14.9], [-0.56, 3.23, 15.32], [-9.22, 7.26, 15.36], [0.56, 1.67, 16.46], [1.95, 5.7, 16.51], [-9.45, 9.54, 16.92], [0.41, 4.22, 17.22], [-10.6, 8.23, 17.72], [-9.39, 6.86, 18.02], [-1.95, 5.78, 18.44], [-0.74, 4.41, 18.74], [0.63, 2.48, 19.25], [-9.24, 9.04, 19.56], [-8.28, 6.95, 19.98], [0.48, 5.02, 19.99], [-9.53, 11.31, 21.12], [-10.77, 9.4, 21.2], [-9.79, 7.34, 21.67], [0.06, 2.01, 21.95], [-11.04, 6.07, 22.35], [0.24, 4.64, 22.67], [-9.74, 9.39, 23.31], [-8.38, 8.06, 23.63], [-12.12, 6.27, 23.86], [-9.45, 6.82, 24.66], [1.39, 4.78, 24.46], [-0.13, 3.1, 24.94], [1.52, 5.85, 6.96], [-4.89, 4.22, 7.49], [-4.04, 2.19, 7.58], [-1.45, 2.72, 7.9], [-2.56, 6.8, 8.23], [-6.24, 5.49, 8.58], [-3.84, 4.27, 9.25], [-2.64, 2.81, 9.38], [-1.35, 0.99, 9.82], [-1.14, 7.55, 10.27], [-5.24, 5.48, 10.67], [-1.49, 3.54, 10.65], [-4.14, 3.91, 11.86], [-2.7, 7.94, 11.85], [-6.77, 5.83, 12.28], [0.76, 6.45, 12.58], [-2.9, 4.52, 13.08], [-1.69, 3.15, 13.38], [-4.28, 2.07, 13.8], [-0.39, 6.64, 14.1], [-4.05, 4.71, 14.61], [-6.56, 5.33, 14.9], [-5.58, 3.23, 15.32], [-1.86, 1.32, 15.36], [-1.77, 7.61, 16.46], [-3.07, 5.7, 16.51], [-2.1, 3.6, 16.92], [-4.61, 4.22, 17.22], [-3.25, 2.29, 17.72], [0.65, 6.86, 18.02], [-6.97, 5.78, 18.44], [-5.75, 4.41, 18.74], [-4.39, 2.48, 19.25], [-1.89, 3.1, 19.54], [-0.95, 1.01, 19.96], [-4.51, 5.02, 19.96], [-2.11, 5.36, 21.16], [-3.42, 3.45, 21.15], [-2.45, 1.38, 21.59], [-2.25, 7.91, 21.95], [-0.97, 6.08, 22.44], [-4.77, 4.65, 22.54], [-2.39, 3.46, 23.24], [-1.04, 2.17, 23.54], [-2.16, 6.2, 23.91], [0.5, 6.79, 24.23], [-3.75, 4.7, 24.37], [-5.25, 3.1, 24.7], [-10.04, 10.46, 46.05], [-8.45, 8.47, 46.8], [-9.1, 6.94, 44.52], [-11.89, 6.38, 44.4], [-9.86, 10.87, 42.27], [-8.41, 8.56, 42.27], [-9.13, 6.89, 40.09], [-11.92, 6.33, 40.09], [-9.86, 10.87, 37.92], [-8.41, 8.56, 37.92], [-9.13, 6.89, 35.74], [-11.92, 6.33, 35.74], [-9.86, 10.87, 33.56], [-8.41, 8.56, 33.56], [-9.11, 6.88, 31.38], [-11.9, 6.35, 31.43], [-9.88, 10.82, 29.35], [-8.5, 8.5, 29.12], [-9.39, 6.86, 26.97], [-12.06, 5.99, 27.07], [-1.79, 6.5, 46.05], [-0.2, 4.51, 46.8], [-0.85, 2.97, 44.52], [-3.64, 2.42, 44.4], [-1.61, 6.91, 42.27], [-0.16, 4.6, 42.27], [-0.88, 2.93, 40.09], [-3.67, 2.37, 40.09], [-1.61, 6.91, 37.92], [-0.16, 4.6, 37.92], [-0.88, 2.93, 35.74], [-3.67, 2.37, 35.74], [-1.61, 6.91, 33.56], [-0.16, 4.6, 33.56], [-0.85, 2.96, 31.36], [-3.64, 2.4, 31.43], [-1.47, 6.96, 29.22], [-0.15, 4.57, 29.12], [-0.73, 2.64, 27.12], [-3.52, 2.4, 27.07], [-5.91, 8.48, 46.05], [-4.33, 6.49, 46.8], [-4.98, 4.95, 44.52], [-7.77, 4.4, 44.4], [-5.73, 8.89, 42.27], [-4.29, 6.58, 42.27], [-5.0, 4.91, 40.09], [-7.79, 4.35, 40.09], [-5.73, 8.89, 37.92], [-4.29, 6.58, 37.92], [-5.0, 4.91, 35.74], [-7.79, 4.35, 35.74], [-5.73, 8.89, 33.56], [-4.29, 6.58, 33.56], [-4.98, 4.94, 31.39], [-7.79, 4.35, 31.41], [-5.87, 8.89, 29.27], [-4.19, 6.73, 29.27], [-5.03, 4.57, 27.8], [-7.75, 4.5, 27.31]], "relaxed_positions_A": [[-3.5, 5.85, 6.96], [-7.23, 10.16, 7.49], [-6.37, 8.13, 7.58], [-3.79, 8.66, 7.9], [-7.58, 6.8, 8.23], [-11.25, 5.49, 8.58], [-8.86, 4.27, 9.25], [-4.97, 8.75, 9.38], [-3.69, 6.93, 9.82], [-6.16, 7.55, 10.27], [-10.26, 5.48, 10.67], [-6.51, 3.54, 10.65], [-6.47, 9.85, 11.86], [-7.72, 7.94, 11.85], [-11.79, 5.83, 12.28], [-4.26, 6.45, 12.58], [-7.92, 4.52, 13.08], [-4.02, 9.09, 13.38], [-6.62, 8.02, 13.8], [-5.41, 6.64, 14.1], [-9.06, 4.71, 14.61], [-8.89, 11.27, 14.9], [-7.92, 9.17, 15.32], [-4.2, 7.26, 15.36], [-6.79, 7.61, 16.46], [-8.09, 5.7, 16.51], [-7.12, 3.6, 16.92], [-6.94, 10.16, 17.22], [-5.58, 8.23, 17.72], [-4.37, 6.86, 18.02], [-11.98, 5.78, 18.44], [-8.09, 10.35, 18.74], [-6.73, 8.42, 19.25], [-4.22, 9.04, 19.54], [-3.24, 6.93, 19.95], [-9.58, 5.05, 20.0], [-7.14, 5.38, 21.09], [-5.75, 9.41, 21.14], [-4.78, 7.35, 21.52], [-7.27, 7.96, 21.95], [-5.97, 6.1, 22.34], [-9.77, 4.71, 22.62], [-4.75, 9.4, 23.14], [-3.42, 8.05, 23.45], [-7.17, 6.21, 23.8], [-4.59, 6.71, 24.16], [-8.63, 4.7, 24.38], [-7.38, 9.0, 24.8], [-8.52, 5.85, 6.96], [0.13, 4.22, 7.49], [0.98, 2.19, 7.58], [-8.81, 8.66, 7.9], [-0.23, 0.86, 8.23], [-1.22, 5.49, 8.58], [1.18, 4.27, 9.25], [-9.99, 8.75, 9.38], [-8.71, 6.93, 9.82], [-11.18, 7.55, 10.27], [-0.22, 5.48, 10.67], [-8.85, 9.49, 10.65], [0.88, 3.91, 11.86], [-0.37, 1.99, 11.85], [-1.75, 5.83, 12.28], [-9.28, 6.45, 12.58], [-10.25, 10.46, 13.08], [-9.04, 9.09, 13.38], [0.74, 2.07, 13.8], [-10.43, 6.64, 14.1], [0.97, 4.71, 14.61], [-1.54, 5.33, 14.9], [-0.56, 3.23, 15.32], [-9.22, 7.26, 15.36], [0.56, 1.67, 16.46], [1.95, 5.7, 16.51], [-9.45, 9.54, 16.92], [0.41, 4.22, 17.22], [-10.6, 8.23, 17.72], [-9.39, 6.86, 18.02], [-1.95, 5.78, 18.44], [-0.74, 4.41, 18.74], [0.63, 2.48, 19.25], [-9.23, 9.03, 19.56], [-8.27, 6.95, 19.97], [0.49, 5.02, 19.99], [-9.53, 11.3, 21.09], [-10.76, 9.39, 21.16], [-9.8, 7.34, 21.6], [0.06, 2.01, 21.9], [-11.02, 6.06, 22.3], [0.26, 4.62, 22.63], [-9.73, 9.4, 23.26], [-8.35, 8.07, 23.6], [-12.09, 6.27, 23.82], [-9.41, 6.82, 24.62], [1.41, 4.79, 24.38], [-0.1, 3.1, 24.89], [1.52, 5.85, 6.96], [-4.89, 4.22, 7.49], [-4.04, 2.19, 7.58], [-1.45, 2.72, 7.9], [-2.56, 6.8, 8.23], [-6.24, 5.49, 8.58], [-3.84, 4.27, 9.25], [-2.64, 2.81, 9.38], [-1.35, 0.99, 9.82], [-1.14, 7.55, 10.27], [-5.24, 5.48, 10.67], [-1.49, 3.54, 10.65], [-4.14, 3.91, 11.86], [-2.7, 7.94, 11.85], [-6.77, 5.83, 12.28], [0.76, 6.45, 12.58], [-2.9, 4.52, 13.08], [-1.69, 3.15, 13.38], [-4.28, 2.07, 13.8], [-0.39, 6.64, 14.1], [-4.05, 4.71, 14.61], [-6.56, 5.33, 14.9], [-5.58, 3.23, 15.32], [-1.86, 1.32, 15.36], [-1.77, 7.61, 16.46], [-3.07, 5.7, 16.51], [-2.1, 3.6, 16.92], [-4.61, 4.22, 17.22], [-3.25, 2.29, 17.72], [0.65, 6.86, 18.02], [-6.97, 5.78, 18.44], [-5.75, 4.41, 18.74], [-4.39, 2.48, 19.25], [-1.88, 3.09, 19.53], [-0.94, 1.0, 19.94], [-4.5, 5.03, 19.95], [-2.12, 5.35, 21.13], [-3.41, 3.45, 21.12], [-2.46, 1.39, 21.53], [-2.25, 7.92, 21.89], [-0.95, 6.08, 22.38], [-4.74, 4.66, 22.51], [-2.38, 3.47, 23.2], [-1.02, 2.18, 23.5], [-2.12, 6.21, 23.85], [0.53, 6.78, 24.16], [-3.72, 4.73, 24.29], [-5.19, 3.12, 24.66], [-10.05, 10.38, 46.02], [-8.46, 8.4, 46.77], [-9.11, 6.86, 44.49], [-11.9, 6.3, 44.37], [-9.87, 10.8, 42.24], [-8.42, 8.49, 42.24], [-9.14, 6.81, 40.06], [-11.93, 6.26, 40.06], [-9.87, 10.8, 37.88], [-8.42, 8.49, 37.88], [-9.14, 6.81, 35.71], [-11.93, 6.26, 35.71], [-9.87, 10.8, 33.53], [-8.42, 8.49, 33.53], [-9.11, 6.81, 31.33], [-11.9, 6.28, 31.4], [-9.87, 10.79, 29.29], [-8.5, 8.45, 29.08], [-9.36, 6.81, 26.93], [-12.04, 5.94, 27.01], [-1.8, 6.42, 46.02], [-0.21, 4.44, 46.77], [-0.86, 2.9, 44.49], [-3.65, 2.34, 44.37], [-1.62, 6.83, 42.24], [-0.17, 4.53, 42.24], [-0.89, 2.85, 40.06], [-3.68, 2.3, 40.06], [-1.62, 6.83, 37.88], [-0.17, 4.53, 37.88], [-0.89, 2.85, 35.71], [-3.68, 2.3, 35.71], [-1.62, 6.83, 33.53], [-0.17, 4.53, 33.53], [-0.87, 2.87, 31.33], [-3.65, 2.34, 31.41], [-1.44, 6.89, 29.22], [-0.15, 4.49, 29.12], [-0.75, 2.58, 27.08], [-3.53, 2.25, 27.01], [-5.92, 8.4, 46.02], [-4.33, 6.42, 46.77], [-4.99, 4.88, 44.49], [-7.78, 4.32, 44.37], [-5.74, 8.81, 42.24], [-4.29, 6.51, 42.24], [-5.01, 4.83, 40.06], [-7.8, 4.28, 40.06], [-5.74, 8.81, 37.88], [-4.29, 6.51, 37.88], [-5.01, 4.83, 35.71], [-7.8, 4.28, 35.71], [-5.74, 8.81, 33.53], [-4.29, 6.51, 33.53], [-4.99, 4.9, 31.32], [-7.79, 4.27, 31.37], [-5.86, 8.83, 29.2], [-4.19, 6.64, 29.18], [-5.01, 4.43, 27.75], [-7.73, 4.43, 27.25]], "largest_force_eV_per_A": 0.05}, "run_times": ["structure search with the learned potential PET-MAD and D3 (204 atoms): 493 s on 16 vCPUs (AMD EPYC).", "r²SCAN+rVV10 potentials and edges of a bulk crystal in our DFT code (12 atoms): 8 s on 16 vCPUs (AMD EPYC).", "HSE06 band edges of a bulk crystal in our DFT code (12 atoms): 42 s on 16 vCPUs (AMD EPYC).", "r²SCAN+rVV10 potentials and edges of a bulk crystal in our DFT code (4 atoms): 5 s on 16 vCPUs (AMD EPYC).", "HSE06 band edges of a bulk crystal in our DFT code (4 atoms): 8 s on 16 vCPUs (AMD EPYC).", "r²SCAN+rVV10 relaxation of a slab in our DFT code, 4 runs (144 to 204 atoms): 928 to 10,560 s each on 16 vCPUs (AMD EPYC, Intel Xeon).", "r²SCAN+rVV10 single point of a slab in our DFT code, 3 runs (144 to 204 atoms): 409 to 3,090 s each on 16 vCPUs (AMD EPYC, Intel Xeon).", "r²SCAN+rVV10 relaxation of a slab in our DFT code, 2 runs (60 atoms): 74 s each on 16 vCPUs (Intel Xeon).", "r²SCAN+rVV10 single point of a slab in our DFT code, 2 runs (60 atoms): 62 to 64 s each on 16 vCPUs (Intel Xeon)."]}